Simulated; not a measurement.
{"series": "The midpoint of the slip by 1/6[1 1 -2] on (1 1 1) in fcc Cu(1−x)Si(x)", "what_changes": "the composition", "about": "These values are gathered from the members' own records, and the series may have further members that aren't given here. A pair of members is compared in the methods that have both. The methods disagree on it if two put it in opposite orders, each by more than any stated margin, and it's otherwise too close to tell if one is within that margin. Signs are counted likewise. A percentage is null where the mean size is within the margin. Agreement between methods doesn't show that they're right.", "quantities": [{"quantity": "the fault's energy, in mJ/m²", "methods_and_checks": ["r²SCAN relaxed a member in the DFT code, with plane waves and PAW, and any other functional is a single point on that structure, scaled to its own volume but for HSE06 and TASK. The energy of slip hasn't been checked against measurements."], "members": [{"member": "x = 0", "r2SCAN": 185.0, "PBEsol": 190.0, "RPBE": 151.0}, {"member": "x = 0.083", "note": "Its 3 quasirandom cells span 2.7 mJ/m².", "r2SCAN": 149.0, "PBEsol": 151.0, "RPBE": 123.0}], "agreement": {"margin": 3.0, "all methods": {"on_each_member's_sign": {"agree": 2, "disagree": 0}, "on_each_pair's_order": {"agree": 1, "disagree": 0}}, "PBEsol against r2SCAN": {"on_each_member's_sign": {"agree": 2, "disagree": 0}, "on_each_pair's_order": {"agree": 1, "disagree": 0}, "mean_difference": 3.5, "mean_absolute_difference_as_percent_of_the_mean_size": 2.1, "mean_absolute_difference_in_changes_between_members_as_percent_of_their_mean_size": 8.3}, "RPBE against r2SCAN": {"on_each_member's_sign": {"agree": 2, "disagree": 0}, "on_each_pair's_order": {"agree": 1, "disagree": 0}, "mean_difference": -30.0, "mean_absolute_difference_as_percent_of_the_mean_size": 18.0, "mean_absolute_difference_in_changes_between_members_as_percent_of_their_mean_size": 22.2}}}]}